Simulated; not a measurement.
{"formula": "Ta15Ru", "space_group": "Pm-3m", "property": "Bader charges", "method": {"name": "r²SCAN, with Bader's analysis of the density", "program": "our DFT code", "known_error": "In our tests on over 100 crystals, our DFT code's and VASP's mean charges of an element differed by 0.01 e in the median, and by about 0.3 e at most, in perchlorates, where our DFT code's match a calculation with all the electrons."}, "notes": ["Sites are numbered by element in the order of the structure's list, and are given only where an element's atoms differ by 0.05 e or more.", "A Bader charge is not an oxidation state: in a salt it's usually smaller, and in an alloy it also counts how the atoms share the space.", "Our own script averages the atoms' charges, and gives any maximum of the density on a bond between two like atoms of a non-metal or metalloid to those atoms.", "Electrons between the atoms, as in an electride, count as an atom's unless the density has a maximum there.", "The values leave out spin–orbit coupling."], "structure": {"cell": {"a": 6.566}, "sites": [["Ta", "1a", 0, 0, 0], ["Ta", "3c", 0, 0.5, 0.5], ["Ta", "3d", 0.5, 0, 0], ["Ta", "8g", 0.2537, 0.2537, 0.2537], ["Ru", "1b", 0.5, 0.5, 0.5]], "relaxed_in": "r²SCAN", "starting_structure": "a guess, made by putting other elements into another crystal's structure, and relaxing or resizing it with learned potentials"}, "values": {"mean_charges_e": {"Ta": 0.09, "Ru": -1.39}, "charges_of_unlike_sites_e": {"Ta1": -0.04, "Ta2": 0.01, "Ta3": 0.05, "Ta4": 0.16}, "mean_basin_volumes_Å3": {"Ta": 17.5, "Ru": 20.0}}, "ground_state": {"method": "r²SCAN", "program": "our DFT code", "energy_above_hull_meV_per_atom": 18, "magnetic_order": "none"}, "run_times": {"this_property": ["Our DFT code, r²SCAN single point with Bader charges (16 atoms, 686 k-points): 1.7 min on 4 vCPUs (AMD EPYC)."]}}